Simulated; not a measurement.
{"series": "Adsorption of OHx on Cu(100), with half a layer of Cl in fourfold hollows (c(2×2))", "what_changes": "the number of H", "about": "These values are gathered from the members' own records, and the series may have further members that aren't given here. A pair of members is compared in the methods that have both. The methods disagree on it if two put it in opposite orders, each by more than any stated margin, and it's otherwise too close to tell if one is within that margin. Signs are counted likewise. A percentage is null where the mean size is within the margin. Agreement between methods doesn't show that they're right.", "quantities": [{"quantity": "adsorption energy, in eV", "methods_and_checks": ["Plane-wave PAW DFT, with one adsorbate in a periodic slab's cell. A learned potential proposed the poses, r²SCAN+rVV10 relaxed the best, and the other functionals took its lowest structure, which they relaxed again on metals and left as it was elsewhere, so another form may be lower in them. Each value is for the lowest structure found in which the adsorbate stays whole, counted from the clean slab and the free adsorbate, and is negative for binding. A member that reacted in every start, or in effect in its lowest structure, is missing. Reactions weren't searched for and no barrier was calculated, so a member with no remark on a lower product may be only metastable too. Members can also differ in their cell, as each one's coverage shows, and unlike surfaces in their slab's thickness and in how fully they're ended."], "members": [{"member": "O", "note": "1.0 per nm²; O bonded to the surface's Cu at 1.94 Å, reaching below the outermost atoms; its class is unchecked against measurements", "r²SCAN+rVV10": -3.9, "rev-vdW-DF2": -4.04, "vdW-DF2": -3.84, "RPBE": -3.39}, {"member": "OH", "note": "1.0 per nm²; O bonded to the surface's Cu at 2.04 Å, reaching below the outermost atoms; its class is unchecked against measurements", "r²SCAN+rVV10": -2.37, "rev-vdW-DF2": -2.44, "vdW-DF2": -2.33, "RPBE": -1.82}, {"member": "H2O", "note": "1.0 per nm²; no bond to the surface; its class is unchecked against measurements", "r²SCAN+rVV10": -0.17, "rev-vdW-DF2": -0.14, "vdW-DF2": -0.17}], "agreement": {"margin": 0.05, "all methods": {"on_each_member's_sign": {"agree": 3, "disagree": 0}, "on_each_pair's_order": {"agree": 3, "disagree": 0}}, "rev-vdW-DF2 against r²SCAN+rVV10": {"on_each_member's_sign": {"agree": 3, "disagree": 0}, "on_each_pair's_order": {"agree": 3, "disagree": 0}, "mean_difference": -0.06, "mean_absolute_difference_as_percent_of_the_mean_size": 3.7, "mean_absolute_difference_in_changes_between_members_as_percent_of_their_mean_size": 4.6}, "vdW-DF2 against r²SCAN+rVV10": {"on_each_member's_sign": {"agree": 3, "disagree": 0}, "on_each_pair's_order": {"agree": 3, "disagree": 0}, "mean_difference": 0.0333, "mean_absolute_difference_as_percent_of_the_mean_size": 1.6, "mean_absolute_difference_in_changes_between_members_as_percent_of_their_mean_size": 1.6}, "RPBE against r²SCAN+rVV10": {"on_each_member's_sign": {"agree": 2, "disagree": 0}, "on_each_pair's_order": {"agree": 1, "disagree": 0}, "mean_difference": 0.53, "mean_absolute_difference_as_percent_of_the_mean_size": 16.9, "mean_absolute_difference_in_changes_between_members_as_percent_of_their_mean_size": 2.6}}}]}